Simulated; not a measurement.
{"formula": "BaMg2MnH8", "space_group": "P4_2/mmc", "property": "effective masses", "method": {"name": "r²SCAN without spin–orbit coupling or phonons, as the bare bands' conductivity masses, averaged over each edge's carriers at 300 K", "program": "The DFT code and BoltzTraP2 26.3.1", "known_error": "We have no test on magnets or on bands as narrow as its holes', whose masses depend strongly on the functional, and whose real carriers often hop as small polarons."}, "notes": ["A carrier's mass is the harmonic mean over directions.", "The distance to the next band is the least at one k-point, among the states within 0.1 eV of the edge.", "The masses are averaged over magnetic domains.", "The moments are held in their order, which a real crystal may have lost at 300 K. Another order, even of nearly the same energy, can halve or double a heavy mass.", "The remaining notes are on the crystal's structure and ground state.", "r²SCAN can choose the wrong magnetic order, or give one to a crystal that really has none."], "caution": "Some of these results are doubtful; see the notes after them.", "values": {"electron_mass_mₑ": 2.3, "electron_masses_by_direction_mₑ": {"in the ab plane": 2.0, "along c": 3.5}, "electron_density_of_states_mass_mₑ": 2.3, "effective_density_of_conduction_states_at_300_K_per_cm3": 8.9e+19, "distance_to_the_next_conduction_band_of_its_spin_eV": 0.22, "hole_mass_mₑ": 5.7, "hole_masses_by_direction_mₑ": {"in the ab plane": 6.9, "along c": 4.2}, "hole_density_of_states_mass_mₑ": 4.6, "effective_density_of_valence_states_at_300_K_per_cm3": 2.4e+20, "distance_to_the_next_valence_band_of_its_spin_eV": 0.06}, "structure": {"cell": {"a": 4.922, "c": 10.556}, "sites": [["Ba", "2c", 0, 0.5, 0], ["Mg", "4i", 0, 0.5, 0.3562], ["Mn", "2e", 0, 0, 0.25], ["H", "4g", 0, 0, 0.0967], ["H", "4k", 0.2499, 0.5, 0.5], ["H", "8n", 0.2353, 0.2353, 0.25]], "relaxed_in": "r²SCAN", "starting_structure": "a guess, made by putting other elements into another crystal's structure, and relaxing or resizing it with learned potentials"}, "ground_state": {"method": "r²SCAN", "program": "dft", "energy_above_hull_meV_per_atom": 8, "magnetic_order": "antiferromagnetic"}, "notes_on_the_results": {"notes": ["The gap of these bands, 0.68 eV, is well under HSE06's, 2.23, but HSE06 can overstate the gaps of such compounds, so either may be the nearer.", "The magnetic cell is twice as large as the crystal's primitive cell. That folds the bands, so the next band can be the same one, brought from another wavevector.", "The remaining notes are on the crystal's structure and ground state.", "The crystal lies 8 meV per atom above another structure of this formula, one from our own calculations in space group P-3m1.", "In its magnetic order, a distortion strains the crystal by up to 0.4% and shifts atoms by up to 0.10 Å, which is averaged out in the structure that is given.", "Without a U, the gap in r²SCAN of a compound with moments on an open d shell can be several times too narrow."]}, "run_times": {"this_property": ["r²SCAN single point with band energies, 5 runs (48 atoms, 72 k-points, spin-polarised): from 48 s (bands at 27 k-points) to 2.2 min (bands at 320 k-points) on 16 vCPUs (Intel Xeon), summing to 7.2 min.", "BoltzTraP2, band interpolation and Boltzmann transport (48 atoms, 12 bands, 201 irreducible k-points): 6 s on 4 vCPUs (AMD EPYC).", "Together these used 1.9 vCPU-hours."]}}